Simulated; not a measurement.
{"property": "nucleation of a metal on a surface: a small cluster", "metal": "Ru", "atoms": 2, "substrate": "bare bixbyite In₂O₃(111)", "series": ["Ru clusters on bare bixbyite In₂O₃(111), by the number of atoms", "Clusters of 2 atoms on bare bixbyite In₂O₃(111), by the metal", "Clusters of 2 Ru atoms, by the substrate"], "slab": "The slab was cut from the bulk crystal, with 3 trilayers, of which the lowest is held. Its back is bare and relaxed. Its cell has 120 atoms. A metal can give electrons to this oxide's low empty band. Its energies would then depend more on the cell, the k-mesh and any self-trapping, which weren't tested here.", "method": "Plane-wave PAW DFT, with a dipole correction, a 2×2 k-mesh and 0.03 eV of Gaussian smearing, from which the energies are extrapolated to none. r²SCAN+rVV10 (cutoff 570 eV) chose the structures. PBEsol (510 eV) and rev-vdW-DF2 (510 eV) relaxed those again wherever they give a value, with no wider search. All are on r²SCAN+rVV10's lattice. HSE06+D3(BJ) (510 eV) gives single points on r²SCAN+rVV10's structures. In the DFT code each final energy had a search for lower electronic states with collinear spins, which doesn't try every magnetic order. There is no spin–orbit, zero-point or thermal term, and no vibrations were calculated. The free atom is in each method's lowest state, which needn't be the real atom's.", "search": "The learned potentials PET-MAD-S v1.6.0 and PET-OMat-S v1.0.0 (with D3) and a third one relaxed 430 random, grown and altered starts, and any that split or came within 4.3 Å of its periodic image was dropped. r²SCAN+rVV10 at 450 eV on a 1×1 k-mesh shifted off Γ began to relax 8 of their low structures, and went on with 2, of which 2 had the full settings. A potential also chose some of the relaxations' steps, but every structure here ends on DFT's own forces (at most 0.06 eV/Å, or 0.08 in the other relaxed methods).", "definitions": "On the learned potentials most of this metal's clusters break bonds of this surface, so flat and heaped ones aren't compared. The energies are of the lowest structure that was met by relaxing clusters onto the surface, and include any reaction, so the binding against free atoms is only a lower bound. A positive binding is a gain.", "known_errors": "This method missed our own marks against measurements. In r²SCAN+rVV10, dimers' binding on metals had a median error of 47% (0.09 eV; always guessing the measured median gives 34%), too strong in 6 of 14, with the right sign in 10 of 11 changes over 0.1 eV. Lone atoms' binding, nearly all on metals, had a median error of 26% (0.53 eV; always guessing the measured median gives 15%), too strong in 21 of 26, with the right sign in 48 of 62 changes over 0.1 eV. Whether the flat cluster of six is the lower gave the observed wetting in 50 of 59 pairs, and wrongly said 'wets' in 9 and 'does not wet' in 0, while guessing that metals alone are wetted gets 50. No nitride, silica or passivated face was among these. A search of twice the effort from another seed, on 5 random pairs of this sort, ended over 0.1 eV lower for 3 of 10 structures and as much higher for 1 (by at most 0.6 eV, or 4% of that one's binding against free atoms).", "doubts": ["Some of these results are doubtful; see the notes after them."], "energies_eV": {"energy per atom over the bulk metal": {"r²SCAN+rVV10": 2.65, "PBEsol": 2.31, "rev-vdW-DF2": 2.29}, "binding per atom, against free atoms": {"r²SCAN+rVV10": 4.02, "PBEsol": 5.46, "rev-vdW-DF2": 4.87, "HSE06+D3(BJ)": 3.53}}, "structures_in_r²SCAN+rVV10": {"surface_cell_ang": [[14.32, 0.0], [-7.16, 12.4]], "lowest": {"shape": "a line", "distances_between_neighbours_ang": [2.69], "each_atom's_nearest_in_the_slab_ang": ["O 1.80, O 1.80", "O 1.83, O 1.85"], "heights_over_the_clean_slab's_highest_atom_but_H_ang": [1.12, 1.05], "slab_bonds_parted": {"In–O": 7}, "largest_move_of_a_slab_atom_but_H_ang": 3.09, "bader_charge_e": 1.19, "atoms'_Hirshfeld_moments_muB": [0.0, 0.9], "moment_of_the_cell_muB": 1.1, "work_function_eV": 4.71, "binding_within_the_cluster_lifted_off_and_frozen_eV": 1.91, "binding_of_that_frozen_cluster_to_the_slab_eV": 6.13, "distance_to_its_periodic_image_ang": 11.6, "atoms_from_its_middle_ang": ["Ru -0.69 -1.16 0.03", "Ru 0.69 1.16 -0.03"], "nearest_slab_atoms_ang": ["O -0.47 0.27 1.11", "O -0.54 -2.95 -0.08", "O 2.07 2.34 -0.11", "In -0.52 2.35 -1.96", "In -2.38 -0.60 -1.97", "In 0.97 -0.63 -2.09", "In -0.89 -3.59 -2.04", "In 2.98 2.83 -1.88"]}}, "states_in_HSE06+D3(BJ)": {"lowest": {"moment_of_the_cell_muB": 1.1, "work_function_eV": 4.52}, "clean slab": {"band_edges_from_the_vacuum_on_a_3x3_mesh_through_Gamma_eV": [-7.18, -4.8]}}, "lone_adatom": {"in_r²SCAN+rVV10": {"each_atom's_nearest_in_the_slab_ang": ["O 1.86, O 2.06"], "heights_over_the_clean_slab's_highest_atom_but_H_ang": [0.4], "slab_bonds_parted": {"In–O": 2}, "largest_move_of_a_slab_atom_but_H_ang": 1.38, "bader_charge_e": 0.54, "atoms'_Hirshfeld_moments_muB": [1.6], "moment_of_the_cell_muB": 2.0, "highest_filled_and_lowest_empty_level_on_the_mesh_from_the_vacuum_eV": [-5.33, -5.09]}}, "free_atom's_unpaired_electrons": {"r²SCAN+rVV10": 4.0, "PBEsol": 4.0, "rev-vdW-DF2": 4.0, "HSE06+D3(BJ)": 4.0}, "bulk_metal_cohesive_energy_eV": {"r²SCAN+rVV10": 6.67, "PBEsol": 7.77, "rev-vdW-DF2": 7.16}, "clean_slab_in_r²SCAN+rVV10": {"band_edges_from_the_vacuum_on_a_3x3_mesh_through_Gamma_eV": [-6.5, -5.1]}, "notes_on_the_results": {"doubts": ["Where a surface reacts, a wider search often finds a lower lone adatom, and this one has had none. So no binding of a lone adatom, or against one, is given.", "On the learned potentials, bonds of the slab parted under 62% of the clusters of four that were let down on it. Such structures are many, so a lower one may well have been missed, for the lone adatom too.", "The program questioned the state or energy of the lowest cluster in HSE06+D3(BJ) (dispersion_reference_change)."]}, "run_times": ["relaxations with a learned potential, and not DFT, 3 runs (121 to 122 atoms): 7 to 13 s each on one shared H100.", "search for a cluster's structures on the learned potential PET-MAD-S v1.6.0, 2 runs (121 to 122 atoms): 571 to 855 s each on 8 vCPUs (Intel Xeon).", "search for a cluster's structures on the learned potential PET-OMat-S v1.0.0, 2 runs (121 to 122 atoms): 495 to 674 s each on 8 vCPUs (AMD EPYC, Intel Xeon).", "relaxation of a cluster on the slab, with no result as it ran out of memory, 2 runs: 442 to 558 s each on 8 vCPUs (AMD EPYC 9755).", "r²SCAN+rVV10 points of a first look at a cluster, in the DFT code, 2 runs (122 atoms): 257 to 448 s each on 16 vCPUs (Intel Xeon).", "r²SCAN+rVV10 points of a first look at a cluster (first steps chosen on PET-MAD-S v1.6.0, corrected to them), in the DFT code, 2 runs (121 to 122 atoms): 752 to 823 s each on 8 vCPUs (AMD EPYC 9755).", "r²SCAN+rVV10 points of a first look at a cluster (first steps chosen on PET-OMat-S v1.0.0, corrected to them), in the DFT code, 2 runs (121 to 122 atoms): 480 to 1,316 s each on 8 vCPUs (Intel Xeon).", "r²SCAN+rVV10 points of a first look at a cluster, in the DFT code, 10 runs (121 to 122 atoms): 471 to 1,357 s each on 8 vCPUs (AMD EPYC 9755, Intel Xeon).", "r²SCAN+rVV10 points that relax a cluster (first steps chosen on PET-MAD-S v1.6.0, corrected to them), in the DFT code (122 atoms): 291 s on 8 vCPUs (AMD EPYC 9755).", "r²SCAN+rVV10 points that relax a cluster, in the DFT code, 2 runs (121 to 122 atoms): 138 to 175 s each on 8 vCPUs (AMD EPYC 9755, Intel Xeon).", "r²SCAN+rVV10 points that relax a cluster, with the search for lower states (first steps chosen on PET-MAD-S v1.6.0, corrected to them), in the DFT code (122 atoms): 589 s on 16 vCPUs (AMD EPYC).", "r²SCAN+rVV10 points that relax a cluster, with the search for lower states, in the DFT code, 2 runs (121 to 122 atoms): 485 to 2,401 s each on 16 vCPUs (AMD EPYC, Intel Xeon).", "PBEsol points that relax a cluster, with the search for lower states (first steps chosen on PET-MAD-S v1.6.0, corrected to them), in the DFT code (122 atoms): 386 s on 16 vCPUs (AMD EPYC).", "rev-vdW-DF2 points that relax a cluster, with the search for lower states (first steps chosen on PET-MAD-S v1.6.0, corrected to them), in the DFT code (122 atoms): 405 s on 16 vCPUs (AMD EPYC).", "HSE06+D3(BJ) single point of a cluster on its slab, with the search for lower states, in the DFT code, 2 runs (121 to 122 atoms): 3,823 to 6,084 s each on 32 vCPUs (AMD EPYC 9755).", "r²SCAN+rVV10 single points of a cluster lifted off its slab, with the search for lower states, in the DFT code (2 atoms): 342 s on 8 vCPUs (AMD EPYC 9755).", "r²SCAN+rVV10 relaxation of a clean slab (120 atoms): 745 s on 16 vCPUs (AMD EPYC 9755).", "test of whether clusters break a slab's bonds, on the learned potential PET-MAD-S v1.6.0 (124 atoms): 281 s on 4 vCPUs (AMD EPYC).", "test of whether clusters break a slab's bonds, on the learned potential PET-OMat-S v1.0.0 (124 atoms): 224 s on 4 vCPUs (AMD EPYC).", "drawing of a cluster's random starts, 5 runs (121 to 123 atoms): 3 to 4 s each on 4 vCPUs (AMD EPYC).", "PBEsol relaxation of a clean slab, 2 runs (120 atoms): 39 to 640 s each on 16 vCPUs (AMD EPYC, Intel Xeon).", "PBEsol points that relax a cluster, with the search for lower states, in the DFT code (121 atoms): 858 s on 16 vCPUs (AMD EPYC).", "rev-vdW-DF2 relaxation of a clean slab, 2 runs (120 atoms): 103 to 261 s each on 16 vCPUs (AMD EPYC, Intel Xeon).", "rev-vdW-DF2 points that relax a cluster, with the search for lower states, in the DFT code (121 atoms): 1,578 s on 16 vCPUs (Intel Xeon 6975P-C).", "r²SCAN+rVV10 single point of a clean slab, with the search for lower states, in the DFT code (120 atoms): 225 s on 16 vCPUs (AMD EPYC).", "r²SCAN+rVV10 states of a free atom in the DFT code (1 atoms): 60 s on 8 vCPUs (AMD EPYC).", "r²SCAN+rVV10 relaxation of a bulk metal in the DFT code (2 atoms): 21 s on 8 vCPUs (AMD EPYC).", "r²SCAN+rVV10 single point of a clean slab, for its band edges, in the DFT code (120 atoms): 33 s on 32 vCPUs (AMD EPYC).", "PBEsol single point of a clean slab, with the search for lower states, in the DFT code (120 atoms): 249 s on 16 vCPUs (Intel Xeon 6975P-C).", "PBEsol states of a free atom in the DFT code (1 atoms): 14 s on 8 vCPUs (AMD EPYC).", "PBEsol relaxation of a bulk metal in the DFT code (2 atoms): 10 s on 8 vCPUs (AMD EPYC).", "rev-vdW-DF2 single point of a clean slab, with the search for lower states, in the DFT code (120 atoms): 457 s on 16 vCPUs (Intel Xeon).", "rev-vdW-DF2 states of a free atom in the DFT code (1 atoms): 30 s on 8 vCPUs (AMD EPYC).", "rev-vdW-DF2 relaxation of a bulk metal in the DFT code (2 atoms): 11 s on 8 vCPUs (AMD EPYC).", "HSE06+D3(BJ) single point of a clean slab, with the search for lower states, in the DFT code (120 atoms): 1,330 s on 32 vCPUs (AMD EPYC).", "HSE06+D3(BJ) states of a free atom in the DFT code (1 atoms): 48 s on 8 vCPUs (AMD EPYC).", "HSE06+D3(BJ) single point of a clean slab, for its band edges, in the DFT code (120 atoms): 522 s on 32 vCPUs (AMD EPYC 9755)."]}